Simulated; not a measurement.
{"series": "Slip in 4H-SiC", "what_changes": "the fault or slip", "about": "These values are gathered from the members' own records, and the series may have further members that aren't given here. A pair of members is compared in the methods that have both. The methods disagree on it if two put it in opposite orders, each by more than any stated margin, and it's otherwise too close to tell if one is within that margin. Signs are counted likewise. A percentage is null where the mean size is within the margin. Agreement between methods doesn't show that they're right.", "quantities": [{"quantity": "the highest energy on the straight path, in mJ/m²", "methods_and_checks": ["r²SCAN relaxed a member in the DFT code, with plane waves and PAW, and any other functional is a single point on that structure, scaled to its own volume but for HSE06 and TASK. The energy of slip hasn't been checked against measurements."], "members": [{"member": "slip by 1/3[-1 1 0 0] on (0 0 0 1), in the glide set", "r2SCAN": 3120.0, "HSE06": 3187.0, "PBEsol": 3001.0, "LDA": 3097.0}, {"member": "slip by 1/3[2 -1 -1 0] on (0 0 0 1), in the shuffle set", "r2SCAN": 4288.0, "HSE06": 4357.0, "PBEsol": 3876.0, "LDA": 4001.0}], "agreement": {"margin": 5.0, "all methods": {"on_each_member's_sign": {"agree": 2, "disagree": 0}, "on_each_pair's_order": {"agree": 1, "disagree": 0}}, "HSE06 against r2SCAN": {"on_each_member's_sign": {"agree": 2, "disagree": 0}, "on_each_pair's_order": {"agree": 1, "disagree": 0}, "mean_difference": 68.0, "mean_absolute_difference_as_percent_of_the_mean_size": 1.8, "mean_absolute_difference_in_changes_between_members_as_percent_of_their_mean_size": 0.2}, "PBEsol against r2SCAN": {"on_each_member's_sign": {"agree": 2, "disagree": 0}, "on_each_pair's_order": {"agree": 1, "disagree": 0}, "mean_difference": -266.0, "mean_absolute_difference_as_percent_of_the_mean_size": 7.2, "mean_absolute_difference_in_changes_between_members_as_percent_of_their_mean_size": 25.1}, "LDA against r2SCAN": {"on_each_member's_sign": {"agree": 2, "disagree": 0}, "on_each_pair's_order": {"agree": 1, "disagree": 0}, "mean_difference": -155.0, "mean_absolute_difference_as_percent_of_the_mean_size": 4.2, "mean_absolute_difference_in_changes_between_members_as_percent_of_their_mean_size": 22.6}}}]}